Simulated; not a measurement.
{"formula": "Rb4K2Be2O5", "space_group": "C2/m", "property": "relaxed structure and formation energy", "method": {"name": "r²SCAN", "program": "dft", "known_error": "On oxides and halides in our tests, it missed measured formation enthalpies by 0.07 eV per atom and volumes by 1% on average. Its competing phases and elements may have used any of our builds. Put on one zero, their energies agreed within 0.13 meV per atom in nine of ten, but about one magnetic run in fifty ended in another state."}, "notes": ["A learned potential took the relaxation's first steps, and DFT finished it. No distortion of lower symmetry was looked for, except any that an order of spins or orbitals brings, so the crystal may be unstable against one.", "The hull is built from a list of measured and predicted phases of these elements, in the same method. Most of those were relaxed by a learned potential and then loosely by DFT, which in a few left the potential's cell as it was.", "A label such as Rb1 counts that element's sites, in the structure's order.", "The formation energy is relative to bcc Rb, bcc K, hcp Be and O₂ molecules.", "Our list of phases has no other structure of this formula, so none was compared.", "The gap in r²SCAN is typically 20 to 30% too narrow, by our tests."], "structure": {"cell": {"a": 6.582, "b": 11.31, "c": 6.486, "beta": 95.87}, "sites": [["Rb", "4g", 0, 0.2429, 0], ["Rb", "4i", 0.3393, 0, 0.682], ["K", "4h", 0, 0.2264, 0.5], ["Be", "4i", 0.1792, 0, 0.1864], ["O", "2a", 0, 0, 0], ["O", "8j", 0.2316, 0.3803, 0.7211]], "relaxed_in": "r²SCAN", "before_relaxation": {"source": "a guess, made by putting other elements into another crystal's structure, and relaxing or resizing it with learned potentials", "space_group": "C2/m", "cell": {"a": 6.551, "b": 11.32, "c": 6.493, "beta": 96.08}, "sites": [["Rb", "4g", 0, 0.2423, 0], ["Rb", "4i", 0.3384, 0, 0.6806], ["K", "4h", 0, 0.2264, 0.5], ["Be", "4i", 0.1793, 0, 0.1875], ["O", "2a", 0, 0, 0], ["O", "8j", 0.2322, 0.3803, 0.7201]]}}, "values": {"formation_energy_eV_per_atom": -1.782, "energy_above_hull_meV_per_atom": 7, "cohesive_energy_eV_per_atom": 3.82, "band_gap_eV": 2.75, "gap_is_direct": true, "least_direct_gap_eV": 2.75, "density_g_per_cm3": 3.58, "volume_Å3_per_atom": 18.47, "magnetic_order": "none", "dimensions_of_bonding": 3, "is_polar": false, "nearest_neighbours_Å": {"Be–O": 1.57, "K–O": 2.64, "Rb–O": 2.75}, "neighbours": {"Rb1": "5 O (1 at 2.75, 2 at 2.77 and 2 at 2.93 Å)", "Rb2": "5 O (2 at 2.90, 2 at 2.94 and 1 at 3.19 Å) and 2 Be at 3.20 and 3.28 Å", "K": "4 O (2 at 2.64 and 2 at 2.67 Å) [KO₄ tetrahedron, angles 97 to 126°]", "Be": "3 O (2 at 1.57 and 1 at 1.60 Å) [BeO₃ trigonal plane]", "O1": "2 Be at 1.60 Å (180° apart) and 4 Rb (2 at 2.75 and 2 at 3.19 Å)", "O2": "1 Be at 1.57 Å, 2 K at 2.64 and 2.67 Å and 4 Rb at 2.77 to 2.94 Å"}, "shortest_distances_of_other_pairs_Å": {"Rb–Be": 3.18, "Be–Be": 3.2, "Rb–K": 3.25, "Rb–Rb": 3.3, "K–K": 3.33, "K–Be": 3.55}, "lowest_mixture_of_other_formulas": [{"formula": "Rb2K4Be2O5", "space_group": "P4_2/mnm", "share_of_atoms": 0.5, "formation_energy_eV_per_atom": -1.812, "structure_is_by_analogy": true}, {"formula": "Rb4BeO3", "space_group": "P-1", "share_of_atoms": 0.308, "formation_energy_eV_per_atom": -1.643, "structure_is_by_analogy": true}, {"formula": "Rb2BeO2", "space_group": "P2_1/c", "share_of_atoms": 0.192, "formation_energy_eV_per_atom": -1.959, "structure_is_by_analogy": true}], "energy_above_that_mixture_meV_per_atom": 7}, "notes_on_the_results": {"notes": ["Through its 3 O, Be shares a corner with 1 Be (Be–O–Be 180°). That count leaves out Rb and K.", "The relaxed crystal is itself among the listed phases, one built by analogy with a form of Rb₄K₂Zn₂O₅.", "No moments survive from a start with parallel spins.", "The band gap is direct, at Γ."]}, "run_times": {"relaxation_and_ground_state": ["The learned potential PET-MAD, first guess at the structure, which DFT may not use (13 atoms): 10 s on 4 vCPUs (AMD EPYC).", "r²SCAN single point, 2 runs (13 atoms): 8 s (36 k-points, spin-polarised) and 11 s (180 k-points) on 4 vCPUs (AMD EPYC).", "r²SCAN relaxation (13 atoms, 36 k-points, 5 steps): 9 s on 4 vCPUs (AMD EPYC).", "r²SCAN single point with band energies (13 atoms, 36 k-points, bands at 97 k-points): 10 s on 16 vCPUs (Intel Xeon).", "r²SCAN single point with band energies (13 atoms, 36 k-points, bands at 5 k-points): 5 s on 4 vCPUs (AMD EPYC).", "Together these used 5.5 vCPU-minutes."]}}